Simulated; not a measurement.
{"material": "Fm-3m Rb₂PbCl₆(110) on Pnma Sb₂Se₃(100)", "family": "junctions of semiconductors and insulators", "design": {"substrate": "Sb2Se3", "film": "Rb2PbCl6", "fit": 1}, "method": "One abrupt interface between two stoichiometric slabs in vacuum, at 0 K, with the film strained to the substrate. Indices are on the axes of each space group's standard setting. Each crystal was relaxed beforehand in r²SCAN+rVV10 in VASP. The learned potential PET-MAD ranked its faces and endings, and with D3 chose the arrangement, and but for magnetic metals and some other magnets set the film's thinning and inner displacements and each slab's far face, which DFT holds as they are. r²SCAN+rVV10 in our DFT code (PAW, 480 eV, dipole correction) relaxed up to 6 Å on each side of the interface, and the same atoms of each slab alone, for up to three pairs of endings. The values are those of the pair with the highest work of separation less the cost of its two cuts, which is the potential's less what the bare slabs gain in DFT. Band edges are those of the unstrained bulk crystals in HSE06, plus any spin–orbit shift from r²SCAN in VASP, lined up by the atoms' potentials in each slab's middle, and followed to the interface along any field there.", "check_against_measurements": {"summary": "The valence offsets were compared with published measurements on 103 pairs, whatever face was measured, and the conduction offsets on 40, many of them derived from measured gaps. They were 0.91 and 0.93 eV off (root mean square). Half of the valence offsets were within 0.38 eV, but 19 missed by over 1 eV, and the worst by 3.9 eV. Sorted afterwards, those with a face that is said to be made neutral by a partly filled plane, or with a warning of a field, did no better than predicting no change, and those with a gap of over 6 eV were about 1.2 eV off. The work and the dipole are unchecked. About a fifth of the library was added after this comparison: most of its magnets, ordered alloys and semimetals, every crystal of over 24 atoms, and those with Pr, Nd or a noble gas.", "properties": {"valence offset": {"bar": "missed, with a mean error in a change of 0.92 eV, against a bar of 0.35 and 1.76 for predicting no change", "least_change_taken_as_resolved": "0.95 eV"}, "conduction offset": {"bar": "missed, with a mean error in a change of 0.70 eV, against a bar of 0.35 and 1.42 for predicting no change", "least_change_taken_as_resolved": "0.95 eV"}}}, "known_limit": "Our DFT code often warns that a k-mesh, which is shifted off Γ, lacks the crystal's symmetry. For 107 bulk crystals with that warning, the HSE06 gaps were within 0.1 eV of VASP's. Its effect on the slabs is untested.", "warnings": ["Nothing tests how far the two crystals would react in time, or whether this interface could be grown. Other faces, endings or oxygen contents can give very different values."], "caution": "Some of these results are doubtful; see the notes after them.", "substrate": {"formula": "Sb2Se3", "space_group": "Pnma", "lattice_lengths_A": [11.993, 3.991, 11.636], "face": "(100)", "cells_in_the_ending": 1, "outer_planes_before_relaxing": "Se, SbSe at 0.9 Å, SbSe at 2.0 Å, SbSe at 3.0 Å", "on_the_relaxed_bare_face": "each element's outermost atom lies at a depth of 0.0 Å for Se and 0.9 Å for Sb", "hse06_gap_eV": 1.34, "r2scan_rvv10_gap_without_spin_orbit_coupling_eV": 1.12, "spin_orbit_coupling_included": true, "bare_ionisation_energy_eV": 5.47, "bare_electron_affinity_eV": 4.13}, "film": {"formula": "Rb2PbCl6", "space_group": "Fm-3m", "lattice_lengths_A": [10.141, 10.141, 10.141], "face": "(110)", "cells_in_the_ending": 1, "outer_planes_before_relaxing": "Cl₂, Rb₂PbCl₂ at 1.8 Å (the cut goes through a plane of Cl₄, and leaves it partly filled, with Cl₂)", "on_the_relaxed_bare_face": "each element's outermost atom lies at a depth of 0.0 Å for Cl, 1.7 Å for Pb and 2.0 Å for Rb", "note": "The lattice lengths are the unstrained crystal's, and the bare levels the strained film's.", "hse06_gap_eV": 2.28, "r2scan_rvv10_gap_without_spin_orbit_coupling_eV": 1.46, "spin_orbit_coupling_included": true, "bare_ionisation_energy_eV": 8.34, "bare_electron_affinity_eV": 6.07}, "fit": "2 cells of Rb₂PbCl₆(110) on 3 of Sb₂Se₃(100), with [1-12] along [010], in 139.3 Å² and 246 atoms; the film is strained by −0.6% and −3.6% in the plane and +2.1% along its normal", "values": {"valence_offset_eV": -1.95, "conduction_offset_eV": -1.02, "work_of_separation_J_per_m2": 0.14, "shortest_distance_across_A": 3.21, "interface_dipole_eV": 0.92, "alignment": "staggered (type II), with the lower conduction edge in Rb₂PbCl₆ and the higher valence edge in Sb₂Se₃"}, "standard_errors": {"valence_offset_eV": 0.2, "conduction_offset_eV": 0.2, "interface_dipole_eV": 0.2}, "definitions": {"valence_offset_eV": "The film's valence edge less the substrate's.", "conduction_offset_eV": "The film's conduction edge less the substrate's.", "work_of_separation_J_per_m2": "The energy to part the interface into two relaxed slabs, with the film still strained.", "shortest_distance_across_A": "The shortest distance between an atom of the substrate and one of the film.", "interface_dipole_eV": "How far joining raises the film's levels against the substrate's, from where a common vacuum level puts them.", "standard_errors": "Rough allowances for tied endings, a field in a slab, charge in r²SCAN's bands or a semimetal's gap on the k-mesh. They aren't statistical, and leave out the method's own error."}, "search": ["the learned potential PET-MAD, with D3's dispersion, relaxed 32 placings, and has a work of separation of 0.18 J/m² for this one", "Sb₂Se₃ ends, before relaxing and in one cell of its face, in Se, SbSe at 0.9 Å, SbSe at 2.0 Å, SbSe at 3.0 Å", "Rb₂PbCl₆ ends, before relaxing and in one cell of its face, in Cl₂, Rb₂PbCl₂ at 1.8 Å (the cut goes through a plane of Cl₄, and leaves it partly filled, with Cl₂)"], "other_endings": [], "bonding": "shortest distance across 3.21 Å (Cl–Se, the film's atom first); contacts within 1.17 times their covalent radii and 0.7 Å of both atoms' shortest: none", "structure": {"cell_A": [[-11.974, 0.0, 0.0], [-3.991, -11.636, 0.0], [0.0, 0.0, 64.0]], "symbols": "Se Sb Se Se Sb Sb Se Se Sb Se Se Sb Se Se Sb Sb Se Se Sb Se Se Sb Se Se Sb Sb Se Se Sb Se Se Sb Se Se Sb Sb Se Se Sb Se Se Sb Se Se Sb Sb Se Se Sb Se Se Sb Se Se Sb Sb Se Se Sb Se Se Sb Se Se Sb Sb Se Se Sb Se Se Sb Se Se Sb Sb Se Se Sb Se Se Sb Se Se Sb Sb Se Se Sb Se Se Sb Se Se Sb Sb Se Se Sb Se Se Sb Se Se Sb Sb Se Se Sb Se Se Sb Se Se Sb Sb Se Se Sb Se Cl Cl Rb Rb Pb Cl Cl Cl Cl Cl Cl Rb Rb Pb Cl Cl Cl Cl Cl Cl Rb Rb Pb Cl Cl Cl Cl Cl Cl Rb Rb Pb Cl Cl Cl Cl Cl Cl Rb Rb Pb Cl Cl Cl Cl Cl Cl Rb Rb Pb Cl Cl Cl Cl Cl Cl Rb Rb Pb Cl Cl Cl Cl Cl Cl Rb Rb Pb Cl Cl Cl Cl Cl Cl Rb Rb Pb Cl Cl Cl Cl Cl Cl Rb Rb Pb Cl Cl Cl Cl Cl Cl Rb Rb Pb Cl Cl Cl Cl Cl Cl Rb Rb Pb Cl Cl Cl Cl Cl Cl Rb Rb Pb Cl Cl Cl Cl Cl Cl Rb Rb Pb Cl Cl Cl Cl", "substrate_atoms": 120, "positions_from_the_learned_potential_A": [[-10.98, -9.42, 6.7], [-8.99, -11.11, 7.58], [-8.99, -6.36, 7.52], [-10.98, -1.55, 8.7], [-10.98, -7.59, 8.76], [-8.99, -3.76, 9.68], [-8.98, -10.14, 9.95], [-10.98, -5.22, 10.78], [-10.98, -0.42, 11.03], [-8.98, -2.25, 11.85], [-10.98, -8.07, 12.81], [-8.98, -6.26, 13.59], [-8.98, -11.0, 13.8], [-10.98, -4.33, 14.69], [-10.98, -9.64, 14.97], [-8.98, -2.0, 15.69], [-8.98, -7.3, 15.97], [-10.98, -0.63, 16.86], [-10.98, -5.38, 17.07], [-8.98, -3.57, 17.85], [-10.98, -9.39, 18.8], [-8.98, -11.2, 19.58], [-8.98, -6.45, 19.8], [-10.98, -1.49, 20.68], [-10.98, -7.81, 20.97], [-8.98, -3.82, 21.68], [-8.98, -10.15, 21.97], [-10.98, -5.18, 22.85], [-10.98, -0.44, 23.07], [-8.98, -2.25, 23.85], [-11.01, -8.11, 24.79], [-8.97, -6.29, 25.6], [-9.01, -11.04, 25.84], [-10.92, -4.39, 26.64], [-10.97, -9.59, 27.0], [-8.97, -1.76, 27.82], [-8.99, -7.45, 27.91], [-11.01, -0.58, 29.01], [-10.98, -5.36, 29.04], [-8.98, -3.65, 29.92], [-6.99, -9.42, 6.7], [-5.0, -11.11, 7.58], [-5.0, -6.36, 7.52], [-6.99, -1.55, 8.7], [-6.99, -7.59, 8.76], [-4.99, -3.76, 9.68], [-4.99, -10.14, 9.95], [-6.99, -5.22, 10.78], [-6.99, -0.42, 11.03], [-4.99, -2.25, 11.85], [-6.99, -8.07, 12.81], [-4.99, -6.26, 13.59], [-4.99, -11.0, 13.8], [-6.99, -4.33, 14.69], [-6.99, -9.64, 14.97], [-4.99, -2.0, 15.69], [-4.99, -7.3, 15.97], [-6.99, -0.63, 16.86], [-6.99, -5.38, 17.07], [-4.99, -3.57, 17.85], [-6.99, -9.39, 18.8], [-4.99, -11.2, 19.58], [-4.99, -6.45, 19.8], [-6.99, -1.49, 20.68], [-6.99, -7.81, 20.97], [-4.99, -3.82, 21.68], [-4.99, -10.15, 21.97], [-6.99, -5.18, 22.85], [-6.99, -0.44, 23.07], [-4.99, -2.25, 23.85], [-6.97, -8.1, 24.75], [-4.99, -6.3, 25.62], [-4.97, -11.0, 25.76], [-7.01, -4.41, 26.68], [-6.98, -9.61, 26.94], [-5.03, -1.83, 27.82], [-4.96, -7.42, 27.94], [-7.0, -0.56, 29.12], [-7.01, -5.34, 29.08], [-5.06, -3.63, 29.89], [-14.97, -9.42, 6.7], [-12.98, -11.11, 7.58], [-12.98, -6.36, 7.52], [-2.99, -1.55, 8.7], [-3.0, -7.59, 8.76], [-12.98, -3.76, 9.68], [-12.97, -10.14, 9.95], [-3.0, -5.22, 10.78], [-3.0, -0.42, 11.03], [-1.0, -2.25, 11.85], [-2.99, -8.07, 12.81], [-12.97, -6.26, 13.59], [-12.97, -11.0, 13.8], [-2.99, -4.33, 14.69], [-14.97, -9.64, 14.97], [-1.0, -2.0, 15.69], [-12.97, -7.3, 15.97], [-2.99, -0.63, 16.86], [-2.99, -5.38, 17.07], [-12.97, -3.57, 17.85], [-14.97, -9.39, 18.8], [-12.97, -11.2, 19.58], [-12.97, -6.45, 19.8], [-2.99, -1.49, 20.68], [-2.99, -7.81, 20.97], [-12.97, -3.82, 21.68], [-12.97, -10.15, 21.97], [-2.99, -5.18, 22.85], [-2.99, -0.44, 23.07], [-1.0, -2.25, 23.85], [-2.96, -8.09, 24.76], [-12.95, -6.26, 25.62], [-12.96, -11.09, 25.85], [-3.02, -4.33, 26.69], [-14.97, -9.61, 26.93], [-0.97, -1.88, 27.64], [-12.97, -7.37, 27.96], [-2.94, -0.62, 28.92], [-2.96, -5.29, 29.09], [-12.9, -3.55, 29.73], [-3.0, -2.43, 57.3], [-8.86, -11.31, 57.29], [-5.85, -2.39, 55.32], [-10.02, -5.53, 55.32], [-9.93, -9.78, 55.63], [-11.84, -2.51, 55.54], [-12.01, -11.23, 55.54], [-8.96, -11.2, 53.72], [-2.92, -2.53, 53.72], [-8.92, -2.51, 53.69], [-6.93, -5.41, 53.68], [-11.96, -2.52, 51.87], [-11.88, -11.22, 51.87], [-7.93, -3.96, 51.85], [-5.88, -2.49, 51.85], [-9.99, -5.43, 51.85], [-6.92, -5.42, 50.05], [-8.95, -2.5, 50.05], [-2.95, -2.5, 50.01], [-8.91, -11.24, 50.01], [-5.96, -2.5, 48.2], [-9.91, -5.42, 48.2], [-9.93, -9.78, 48.2], [-11.87, -2.49, 48.19], [-11.97, -11.25, 48.2], [-8.91, -11.24, 46.39], [-2.96, -2.5, 46.39], [-8.94, -2.5, 46.35], [-6.91, -5.42, 46.34], [-11.94, -2.5, 44.54], [-11.9, -11.24, 44.53], [-7.93, -3.96, 44.53], [-5.89, -2.49, 44.53], [-9.98, -5.43, 44.54], [-6.92, -5.42, 42.72], [-8.95, -2.5, 42.73], [-2.95, -2.5, 42.68], [-8.91, -11.24, 42.68], [-5.96, -2.5, 40.88], [-9.91, -5.42, 40.87], [-9.93, -9.78, 40.87], [-11.87, -2.49, 40.87], [-11.97, -11.25, 40.88], [-8.91, -11.24, 39.06], [-2.96, -2.5, 39.07], [-8.94, -2.5, 39.02], [-6.91, -5.42, 39.02], [-11.95, -2.52, 37.29], [-11.86, -11.22, 37.24], [-7.9, -3.94, 37.21], [-5.86, -2.45, 37.24], [-9.97, -5.41, 37.14], [-6.87, -5.37, 35.37], [-8.86, -2.44, 35.36], [-2.95, -2.59, 35.5], [-9.04, -11.16, 35.14], [-5.88, -2.38, 33.7], [-9.9, -5.45, 33.75], [-9.88, -9.7, 33.15], [-11.78, -2.66, 33.61], [-11.98, -11.13, 33.04], [-8.65, -11.2, 31.55], [-2.91, -2.28, 32.07], [-10.98, -8.25, 57.3], [-12.86, -5.49, 57.29], [-13.83, -8.21, 55.32], [-6.03, -11.35, 55.32], [-1.94, -3.96, 55.63], [-7.84, -8.33, 55.54], [-4.03, -5.41, 55.54], [-12.95, -5.39, 53.72], [-10.9, -8.35, 53.72], [-4.93, -8.33, 53.69], [-14.91, -11.23, 53.68], [-7.97, -8.33, 51.87], [-3.9, -5.41, 51.87], [-3.94, -9.78, 51.85], [-13.86, -8.31, 51.85], [-5.99, -11.24, 51.85], [-14.9, -11.24, 50.05], [-4.96, -8.32, 50.05], [-10.94, -8.32, 50.01], [-12.9, -5.42, 50.01], [-13.94, -8.32, 48.2], [-5.92, -11.24, 48.2], [-1.94, -3.96, 48.2], [-7.88, -8.31, 48.19], [-3.99, -5.43, 48.2], [-12.91, -5.42, 46.39], [-10.94, -8.32, 46.39], [-4.95, -8.32, 46.35], [-14.9, -11.24, 46.34], [-7.95, -8.32, 44.54], [-3.92, -5.42, 44.53], [-3.94, -9.78, 44.53], [-13.87, -8.31, 44.53], [-5.99, -11.25, 44.54], [-14.9, -11.24, 42.72], [-4.96, -8.32, 42.73], [-10.94, -8.32, 42.68], [-12.9, -5.42, 42.68], [-13.94, -8.32, 40.88], [-5.92, -11.24, 40.87], [-1.94, -3.96, 40.87], [-7.88, -8.31, 40.87], [-3.99, -5.43, 40.88], [-12.91, -5.42, 39.06], [-10.94, -8.32, 39.07], [-4.95, -8.32, 39.02], [-14.9, -11.24, 39.02], [-8.01, -8.32, 37.2], [-3.94, -5.42, 37.34], [-3.94, -9.78, 37.22], [-13.83, -8.35, 37.21], [-6.01, -11.24, 37.2], [-14.89, -11.23, 35.35], [-4.94, -8.32, 35.37], [-10.95, -8.29, 35.01], [-13.04, -5.5, 35.48], [-13.94, -8.31, 33.8], [-6.01, -11.3, 33.87], [-1.95, -4.01, 33.63], [-7.8, -8.24, 33.39], [-4.07, -5.41, 33.35], [-12.84, -5.76, 32.02], [-10.71, -8.2, 31.26]], "relaxed_positions_A": [[-10.98, -9.42, 6.7], [-8.99, -11.11, 7.58], [-8.99, -6.36, 7.52], [-10.98, -1.55, 8.7], [-10.98, -7.59, 8.76], [-8.99, -3.76, 9.68], [-8.98, -10.14, 9.95], [-10.98, -5.22, 10.78], [-10.98, -0.42, 11.03], [-8.98, -2.25, 11.85], [-10.98, -8.07, 12.81], [-8.98, -6.26, 13.59], [-8.98, -11.0, 13.8], [-10.98, -4.33, 14.69], [-10.98, -9.64, 14.97], [-8.98, -2.0, 15.69], [-8.98, -7.3, 15.97], [-10.98, -0.63, 16.86], [-10.98, -5.38, 17.07], [-8.98, -3.57, 17.85], [-10.98, -9.39, 18.8], [-8.98, -11.2, 19.58], [-8.98, -6.45, 19.8], [-10.98, -1.49, 20.68], [-10.98, -7.81, 20.97], [-8.98, -3.82, 21.68], [-8.98, -10.15, 21.97], [-10.98, -5.18, 22.85], [-10.98, -0.44, 23.07], [-8.98, -2.25, 23.85], [-11.02, -8.12, 24.79], [-8.98, -6.28, 25.58], [-9.01, -11.03, 25.84], [-10.93, -4.38, 26.63], [-10.97, -9.58, 27.0], [-8.97, -1.75, 27.81], [-9.0, -7.41, 27.91], [-11.01, -0.59, 29.0], [-10.98, -5.35, 29.02], [-8.98, -3.63, 29.91], [-6.99, -9.42, 6.7], [-5.0, -11.11, 7.58], [-5.0, -6.36, 7.52], [-6.99, -1.55, 8.7], [-6.99, -7.59, 8.76], [-4.99, -3.76, 9.68], [-4.99, -10.14, 9.95], [-6.99, -5.22, 10.78], [-6.99, -0.42, 11.03], [-4.99, -2.25, 11.85], [-6.99, -8.07, 12.81], [-4.99, -6.26, 13.59], [-4.99, -11.0, 13.8], [-6.99, -4.33, 14.69], [-6.99, -9.64, 14.97], [-4.99, -2.0, 15.69], [-4.99, -7.3, 15.97], [-6.99, -0.63, 16.86], [-6.99, -5.38, 17.07], [-4.99, -3.57, 17.85], [-6.99, -9.39, 18.8], [-4.99, -11.2, 19.58], [-4.99, -6.45, 19.8], [-6.99, -1.49, 20.68], [-6.99, -7.81, 20.97], [-4.99, -3.82, 21.68], [-4.99, -10.15, 21.97], [-6.99, -5.18, 22.85], [-6.99, -0.44, 23.07], [-4.99, -2.25, 23.85], [-6.98, -8.12, 24.76], [-5.0, -6.29, 25.6], [-4.98, -10.99, 25.77], [-7.01, -4.4, 26.65], [-6.98, -9.61, 26.94], [-5.04, -1.81, 27.79], [-4.97, -7.39, 27.94], [-7.0, -0.56, 29.11], [-7.0, -5.32, 29.06], [-5.06, -3.61, 29.86], [-14.97, -9.42, 6.7], [-12.98, -11.11, 7.58], [-12.98, -6.36, 7.52], [-2.99, -1.55, 8.7], [-3.0, -7.59, 8.76], [-12.98, -3.76, 9.68], [-12.97, -10.14, 9.95], [-3.0, -5.22, 10.78], [-3.0, -0.42, 11.03], [-1.0, -2.25, 11.85], [-2.99, -8.07, 12.81], [-12.97, -6.26, 13.59], [-12.97, -11.0, 13.8], [-2.99, -4.33, 14.69], [-14.97, -9.64, 14.97], [-1.0, -2.0, 15.69], [-12.97, -7.3, 15.97], [-2.99, -0.63, 16.86], [-2.99, -5.38, 17.07], [-12.97, -3.57, 17.85], [-14.97, -9.39, 18.8], [-12.97, -11.2, 19.58], [-12.97, -6.45, 19.8], [-2.99, -1.49, 20.68], [-2.99, -7.81, 20.97], [-12.97, -3.82, 21.68], [-12.97, -10.15, 21.97], [-2.99, -5.18, 22.85], [-2.99, -0.44, 23.07], [-1.0, -2.25, 23.85], [-2.97, -8.1, 24.77], [-12.96, -6.27, 25.59], [-12.96, -11.07, 25.86], [-3.02, -4.33, 26.67], [-14.98, -9.61, 26.94], [-0.97, -1.87, 27.63], [-12.98, -7.34, 27.95], [-2.95, -0.62, 28.91], [-2.96, -5.28, 29.06], [-12.9, -3.54, 29.71], [-3.0, -2.43, 57.27], [-8.86, -11.31, 57.26], [-5.84, -2.39, 55.29], [-10.01, -5.53, 55.29], [-9.92, -9.78, 55.61], [-11.83, -2.5, 55.51], [-12.01, -11.23, 55.52], [-8.95, -11.2, 53.69], [-2.92, -2.53, 53.7], [-8.92, -2.51, 53.66], [-6.93, -5.41, 53.66], [-11.96, -2.51, 51.84], [-11.88, -11.22, 51.84], [-7.93, -3.96, 51.82], [-5.87, -2.49, 51.82], [-9.98, -5.42, 51.83], [-6.92, -5.42, 50.02], [-8.94, -2.5, 50.02], [-2.95, -2.5, 49.98], [-8.91, -11.23, 49.98], [-5.95, -2.5, 48.17], [-9.9, -5.41, 48.17], [-9.92, -9.78, 48.17], [-11.87, -2.49, 48.17], [-11.97, -11.24, 48.17], [-8.91, -11.23, 46.36], [-2.96, -2.5, 46.36], [-8.94, -2.5, 46.32], [-6.91, -5.41, 46.32], [-11.94, -2.5, 44.51], [-11.9, -11.23, 44.51], [-7.93, -3.96, 44.51], [-5.88, -2.49, 44.5], [-9.97, -5.43, 44.51], [-6.92, -5.42, 42.7], [-8.94, -2.5, 42.7], [-2.95, -2.5, 42.66], [-8.91, -11.23, 42.66], [-5.95, -2.5, 40.85], [-9.9, -5.41, 40.85], [-9.92, -9.78, 40.85], [-11.87, -2.49, 40.84], [-11.97, -11.24, 40.85], [-8.91, -11.23, 39.04], [-2.96, -2.5, 39.04], [-8.94, -2.5, 39.0], [-6.91, -5.41, 38.99], [-11.95, -2.52, 37.25], [-11.85, -11.22, 37.2], [-7.9, -3.93, 37.19], [-5.86, -2.45, 37.22], [-9.97, -5.41, 37.14], [-6.87, -5.38, 35.36], [-8.87, -2.44, 35.35], [-2.94, -2.59, 35.5], [-9.02, -11.16, 35.15], [-5.87, -2.37, 33.68], [-9.91, -5.46, 33.74], [-9.87, -9.7, 33.16], [-11.78, -2.65, 33.63], [-11.97, -11.13, 33.09], [-8.63, -11.2, 31.57], [-2.92, -2.29, 32.07], [-10.98, -8.25, 57.27], [-12.85, -5.49, 57.26], [-13.83, -8.2, 55.29], [-6.02, -11.35, 55.29], [-1.94, -3.96, 55.61], [-7.84, -8.32, 55.51], [-4.02, -5.41, 55.52], [-12.95, -5.38, 53.69], [-10.9, -8.35, 53.7], [-4.93, -8.33, 53.66], [-14.91, -11.23, 53.66], [-7.97, -8.33, 51.84], [-3.9, -5.4, 51.84], [-3.93, -9.78, 51.82], [-13.86, -8.31, 51.82], [-5.99, -11.24, 51.83], [-14.9, -11.23, 50.02], [-4.95, -8.32, 50.02], [-10.93, -8.32, 49.98], [-12.9, -5.41, 49.98], [-13.94, -8.32, 48.17], [-5.91, -11.23, 48.17], [-1.94, -3.96, 48.17], [-7.88, -8.31, 48.17], [-3.99, -5.43, 48.17], [-12.9, -5.42, 46.36], [-10.94, -8.32, 46.36], [-4.95, -8.32, 46.32], [-14.89, -11.23, 46.32], [-7.95, -8.32, 44.51], [-3.92, -5.41, 44.51], [-3.94, -9.78, 44.51], [-13.87, -8.31, 44.5], [-5.98, -11.24, 44.51], [-14.9, -11.23, 42.7], [-4.95, -8.32, 42.7], [-10.93, -8.32, 42.66], [-12.9, -5.41, 42.66], [-13.94, -8.32, 40.85], [-5.91, -11.23, 40.85], [-1.94, -3.96, 40.85], [-7.88, -8.31, 40.84], [-3.99, -5.43, 40.85], [-12.9, -5.42, 39.04], [-10.94, -8.32, 39.04], [-4.95, -8.32, 39.0], [-14.89, -11.23, 38.99], [-8.01, -8.33, 37.16], [-3.93, -5.41, 37.29], [-3.93, -9.78, 37.2], [-13.83, -8.34, 37.2], [-6.0, -11.24, 37.19], [-14.88, -11.24, 35.35], [-4.95, -8.31, 35.37], [-10.94, -8.29, 35.04], [-13.02, -5.49, 35.48], [-13.93, -8.31, 33.79], [-6.0, -11.32, 33.85], [-1.94, -4.02, 33.62], [-7.8, -8.24, 33.42], [-4.07, -5.41, 33.4], [-12.84, -5.76, 32.04], [-10.72, -8.18, 31.31]], "largest_force_eV_per_A": 0.022}, "notes_on_the_results": {"warnings": ["Rb₂PbCl₆'s bare levels, and so the dipole, are those of its partly filled plane, and may be far from a real surface's. So may the line-up, where the crystals hardly bond.", "In r²SCAN's narrower gaps the two crystals' bands overlap, so charge that passes between them may make the offsets too small."]}, "run_times": ["structure search with the learned potential PET-MAD and D3 (246 atoms): 807 s on 16 vCPUs (AMD EPYC).", "r²SCAN+rVV10 potentials and edges of a bulk crystal in our DFT code, 2 runs (9 to 20 atoms): 5 to 27 s each on 16 vCPUs (AMD EPYC).", "HSE06 band edges of a bulk crystal in our DFT code, 2 runs (9 to 20 atoms): 6 to 43 s each on 16 vCPUs (AMD EPYC).", "r²SCAN+rVV10 relaxation of a slab in our DFT code, 3 runs (120 to 246 atoms): 154 to 1,087 s each on 16 vCPUs (Intel Xeon).", "r²SCAN+rVV10 single point of a slab in our DFT code, 3 runs (120 to 246 atoms): 95 to 357 s each on 16 vCPUs (Intel Xeon)."]}